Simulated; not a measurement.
{"material": "amorphous Al₄₇Si₃₇Y₁₆ oxynitride with 5% N", "family": "silicate, aluminate and oxynitride glasses", "design": {"Al": 47, "Mg": 0, "Sr": 0, "La": 0, "Y": 16, "Sc": 0, "Ta": 0, "Ti": 0, "nitrogen": 5}, "nominal_atomic_percent": {"Al": 17.78, "Si": 13.99, "Y": 6.05, "O": 59.07, "N": 3.11}, "method": "One small cell of this glass, which a learned potential quenched from the melt. r²SCAN in the DFT code relaxed the atoms without spin, in a cell whose volume the potential had set, and HSE06 was run on the result. A gap lies between a cell's highest filled and lowest empty levels at Γ, so tail and defect states count. The formation energy is from the elements' crystals and O₂ and N₂ molecules, with no correction. The quench is many orders of magnitude faster than any real melt's, and the glass has no hydrogen or pores, so a deposited film may be denser or lighter. This composition may crystallise, unmix or lose nitrogen when it is really melted.", "check_against_measurements": "None of these values has been checked against measurements.", "atoms_in_the_cell": {"Al": 14, "N": 3, "O": 46, "Si": 11, "Y": 5}, "shows_crystalline_order": false, "formation_energy_ev_per_atom": -3.021, "r2scan_gap_ev": 3.922, "hse06_gap_ev": 5.028, "relaxation": {"converged": true, "steps": 9, "energy_change_ev": -0.107, "largest_force_left_ev_per_angstrom": 0.04}, "structure_from_the_learned_potential": {"cubic_cell_side_angstrom": 10.081, "positions_angstrom": {"Al": [[3.354, 8.582, 5.537], [9.796, 1.612, 2.724], [4.98, 2.365, 7.816], [1.187, 6.648, 3.679], [3.184, 6.901, 0.899], [5.704, 3.491, 0.602], [1.585, 9.056, 8.872], [6.391, 7.632, 1.579], [7.399, 3.22, 5.467], [2.999, 4.144, 8.725], [5.869, 4.761, 7.88], [2.342, 1.434, 6.517], [8.681, 7.869, 3.62], [4.172, 1.088, 3.896]], "N": [[8.966, 4.193, 5.512], [8.037, 1.102, 2.606], [4.861, 3.725, 9.07]], "O": [[3.192, 8.081, 7.256], [3.259, 2.63, 7.398], [6.526, 3.477, 3.983], [0.921, 1.522, 1.418], [8.016, 1.07, 9.982], [7.237, 5.564, 8.485], [0.104, 9.586, 9.77], [3.898, 2.922, 3.927], [5.241, 8.118, 8.754], [3.46, 6.129, 9.385], [1.427, 0.039, 7.219], [6.204, 3.323, 6.796], [5.81, 0.575, 4.248], [6.921, 7.316, 3.326], [3.537, 0.381, 2.427], [2.205, 3.284, 0.089], [5.771, 1.725, 0.989], [2.237, 7.965, 4.322], [8.002, 1.56, 5.31], [8.506, 10.06, 7.69], [1.544, 4.868, 8.026], [1.022, 2.401, 5.705], [8.101, 9.248, 4.627], [4.761, 5.925, 7.193], [4.69, 7.527, 1.495], [2.558, 8.496, 0.39], [3.337, 0.382, 5.365], [1.043, 7.409, 8.689], [9.446, 6.296, 7.202], [9.525, 6.738, 4.677], [0.157, 1.89, 8.928], [1.417, 4.95, 4.421], [7.582, 6.747, 0.756], [4.724, 4.179, 1.956], [0.061, 7.809, 2.656], [7.19, 6.364, 5.711], [2.524, 0.697, 9.522], [0.238, 3.167, 3.307], [7.335, 4.126, 0.606], [2.184, 6.051, 2.121], [6.556, 9.375, 1.225], [9.565, 5.4, 9.664], [5.38, 0.709, 8.101], [0.402, 0.394, 3.778], [5.028, 5.568, 4.206], [5.142, 8.051, 5.309]], "Si": [[8.784, 5.837, 5.836], [7.133, 0.835, 1.214], [0.424, 5.975, 8.416], [9.219, 0.562, 9.06], [4.129, 7.061, 8.154], [5.105, 4.045, 3.559], [7.395, 0.607, 4.099], [1.441, 1.828, 9.961], [0.405, 3.71, 4.873], [7.94, 5.447, 9.942], [5.989, 6.804, 4.659]], "Y": [[2.291, 3.865, 2.352], [4.42, 9.845, 0.348], [6.399, 9.209, 7.238], [9.834, 0.304, 5.848], [1.594, 9.383, 2.296]]}}, "structure_relaxed_by_dft": {"cubic_cell_side_angstrom": 10.081, "positions_angstrom": {"Al": [[3.372, 8.557, 5.518], [9.787, 1.624, 2.709], [4.992, 2.364, 7.82], [1.189, 6.639, 3.689], [3.179, 6.902, 0.892], [5.726, 3.503, 0.602], [1.536, 9.068, 8.925], [6.383, 7.643, 1.563], [7.406, 3.224, 5.456], [3.008, 4.151, 8.71], [5.886, 4.769, 7.877], [2.347, 1.411, 6.534], [8.678, 7.839, 3.615], [4.171, 1.077, 3.898]], "N": [[8.974, 4.199, 5.527], [8.039, 1.104, 2.583], [4.878, 3.729, 9.065]], "O": [[3.228, 8.06, 7.214], [3.276, 2.613, 7.387], [6.544, 3.485, 3.962], [0.918, 1.552, 1.415], [7.987, 1.1, 9.962], [7.234, 5.574, 8.509], [0.058, 9.583, 9.813], [3.918, 2.914, 3.91], [5.237, 8.096, 8.769], [3.469, 6.139, 9.383], [1.408, 0.033, 7.228], [6.216, 3.327, 6.789], [5.818, 0.583, 4.204], [6.923, 7.298, 3.314], [3.52, 0.36, 2.446], [2.222, 3.29, 0.085], [5.759, 1.736, 1.004], [2.244, 7.971, 4.294], [8.016, 1.567, 5.274], [8.516, 10.073, 7.694], [1.545, 4.87, 8.028], [1.019, 2.377, 5.709], [8.115, 9.255, 4.594], [4.754, 5.899, 7.188], [4.674, 7.567, 1.489], [2.532, 8.504, 0.416], [3.343, 0.367, 5.365], [1.056, 7.419, 8.666], [9.446, 6.3, 7.214], [9.532, 6.756, 4.715], [0.154, 1.896, 8.932], [1.414, 4.947, 4.436], [7.591, 6.776, 0.748], [4.732, 4.198, 1.95], [0.06, 7.766, 2.654], [7.182, 6.324, 5.697], [2.502, 0.699, 9.528], [0.237, 3.162, 3.325], [7.349, 4.148, 0.622], [2.194, 6.032, 2.122], [6.532, 9.394, 1.214], [9.578, 5.42, 9.678], [5.38, 0.701, 8.094], [0.392, 0.413, 3.768], [5.018, 5.564, 4.186], [5.16, 8.041, 5.296]], "Si": [[8.784, 5.842, 5.857], [7.118, 0.846, 1.204], [0.431, 5.982, 8.43], [9.215, 0.578, 9.072], [4.126, 7.045, 8.133], [5.12, 4.039, 3.542], [7.401, 0.611, 4.074], [1.44, 1.85, 9.96], [0.406, 3.7, 4.89], [7.959, 5.463, 9.954], [5.988, 6.788, 4.647]], "Y": [[2.267, 3.865, 2.353], [4.391, 9.823, 0.395], [6.407, 9.184, 7.309], [9.829, 0.294, 5.846], [1.562, 9.375, 2.324]]}}, "run_times": ["a learned potential's quench at 7 K/ps in LAMMPS, 4 melts to a run, 4 runs (399 to 402 atoms): 3,874 to 4,392 s each on 4 vCPUs (AMD EPYC).", "a learned potential's quench of 6 small cells in LAMMPS (79 atoms): 276 s on 4 vCPUs (AMD EPYC).", "r²SCAN relaxation, 6 runs (79 to 82 atoms): 23 to 48 s each on 16 vCPUs (AMD EPYC).", "r²SCAN single point, 6 runs (79 to 82 atoms): 6 to 8 s each on 16 vCPUs (AMD EPYC, Intel Xeon).", "HSE06 single point, 6 runs (79 to 82 atoms): 12 to 24 s each on 16 vCPUs (AMD EPYC, Intel Xeon)."]}